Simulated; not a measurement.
{"property": "how strain changes a point defect's energies", "host": "polar Hf0.5Zr0.5O2 with its cations ordered", "formula": "HfZrO4", "defect": "W on a site of Hf paired with a vacancy of Hf", "symbol": "W_Hf–v_Hf", "method": "Plane-wave PAW DFT, in a supercell of 144 sites with one k-point away from Γ, Gaussian smearing of 0.01 eV and no symmetry, at 0 K and without vibrations, dispersion or spin–orbit coupling. Each charge starts from its own lowest site, structure and spin, which a search of many sites, rebonded shapes and random moves had found in r²SCAN and HSE06, without strain and with an older build. HSE06 relaxed the atoms to 0.005 eV/Å without strain, and to 0.01 at each strain of the series. DD-r²SCAN and r²SCAN each moved the atoms again, without strain. Each method has its own lattice and elastic constants, and its cutoff's middle is 510 eV in HSE06, 570 eV in DD-r²SCAN and 570 eV in r²SCAN. DD-r²SCAN is a dielectric-dependent global hybrid on r²SCAN, whose 20.5% of exact exchange is the inverse of r²SCAN's optical permittivity. Each relaxed cell was searched for lower electronic states, with an open shell's net spin held. A strained one starts from the unstrained structure and magnetic order, so another form may come lower under strain. Dipoles come from the stress less the perfect supercell's, averaged over the defect's own symmetry. Charged formation energies have Kumagai and Oba's correction, with r²SCAN's static permittivity and its slope in the strain. Their dipoles take the band edge's own slope, in place of the program's estimated offset.", "known_error": "Against measurements, and as a share of their mean size, HSE06 missed the volumes of 12 dopants in Si, Ge, GaAs and diamond by 20% on average, the pressure shifts of 16 levels in Si, Ge, GaAs and InP by 19%, and the traceless dipoles of 6 defects in Si and diamond by 26%, with every clear sign right. Most of those levels' shifts are largely the band's own. No other host was checked, and so no oxide or nitride.", "definitions": "Strain and stress are positive in tension. The conventional cell's a lies along x and its b in the plane of x and y, and tensors are listed as xx, yy, zz, yz, xz and xy. The elastic dipole is minus the formation energy's slope in the strain, with the atoms' chemical potentials fixed. The relaxation volume is that energy's slope in the pressure, where 1 Å³ is 6.24 meV/GPa. It's the crystal's change of volume at a fixed number of sites. An atom's listed neighbours are only its nearest, and may leave out bonds that are over about a tenth longer. So these volumes and the series leave out the new site that a vacancy's atom may take elsewhere, which its formation volume and enthalpy would include. A charged defect's values depend on where its electrons go, and have the Fermi level tied to the valence band's top unless they name the conduction band. Where a strain splits either edge, dipoles and slopes take its mean, while the series takes the highest valence state and the lowest conduction one. Under biaxial strain the crystal is a film on the named plane with a free face, and under uniaxial stress a bar along the named direction with free sides, both by linear elasticity. The values hold only for the printed form and its copies under the host's symmetry. Any form on an unlike site or along an unlike bond wasn't strained, though it can lie close in energy and have slopes of the other sign.", "notes": ["By the search it can also take the charge -7, -5, -4 and +1, at which it wasn't strained.", "All the methods share a supercell and k-point that needn't have the host's symmetry. Where an unpaired electron has nearly equal orbitals to choose from, that can pick one or turn the dipole.", "At a biaxial strain of +1% in HSE06, the charge -2 may have changed its form, as an atom moved 0.29 Å and its energy is 45 meV higher than the stresses account for.", "At a biaxial strain of +2% in HSE06, the charge -2 may have changed its form, as an atom moved 0.41 Å.", "At a volume change of +1.5% in HSE06, the charge -3 may have changed its form, as an atom moved 0.30 Å and its energy is 34 meV lower than the stresses account for.", "At a biaxial strain of +1% in HSE06, the charge -3 may have changed its form, as an atom moved 0.30 Å and its energy is 39 meV lower than the stresses account for.", "At a biaxial strain of +2% in HSE06, the charge -3 may have changed its form, as an atom moved 0.34 Å.", "At a uniaxial strain of +1% in HSE06, the charge -3 may have changed its form, as an atom moved 0.28 Å and its energy is 27 meV lower than the stresses account for.", "In HSE06 the relaxation volume of the charge -3 is 7.2 Å³ by the energies at the two pressures, against 5.7 by the stress, so it's unsure or changes quickly with the volume."], "host_crystal": {"space_group": "Pc", "a_b_c_Å": {"HSE06": [5.256, 5.046, 5.072], "DD-r²SCAN": [5.242, 5.034, 5.059], "r²SCAN": [5.265, 5.051, 5.078]}, "β_in_HSE06_degrees": 90.2, "volume_per_atom_Å3": {"HSE06": 11.21, "DD-r²SCAN": 11.13, "r²SCAN": 11.25}, "bulk_modulus_GPa": {"HSE06": 215, "DD-r²SCAN": 227, "r²SCAN": 214}, "elastic_constants_in_HSE06_GPa": {"C11": 370, "C12": 141, "C13": 105, "C22": 415, "C23": 132, "C25": 3, "C33": 406, "C35": 3, "C44": 95, "C46": -2, "C55": 88, "C66": 130}, "band_gap_eV": {"HSE06": 5.63, "DD-r²SCAN": 6.36, "r²SCAN": 4.47}, "gap_under_pressure_meV_per_GPa": {"HSE06": 10.9, "DD-r²SCAN": 13.5, "r²SCAN": 13.0}, "dipole_to_add_per_unit_charge_for_the_conduction_band_in_HSE06_eV": [-0.3, 3.6, 4.3, 0.0, 0.6, 0.0]}, "states": [{"charge": -2, "net_spin_μB": 0, "structure_in_HSE06": {"point_group_within_0.1_Å": "1", "in_words": "One W has 1 O at 1.74 Å, 4 O at 1.94 to 2.05 Å and 2 O at 2.22 Å, and lies on a site of Hf, which in the perfect crystal has 7 neighbours at a mean 2.15 Å. A site of Hf, which in the perfect crystal has 7 neighbours at a mean 2.15 Å, is empty, with 7 O at 2.19 to 2.50 Å from its middle. The host's other largest moves are O by 0.42 Å and O by 0.34 Å.", "nearest_atoms_Å": ["W 1.32 -1.35 0.00", "O 0.59 0.04 -0.76", "O 1.77 -0.39 1.62", "O 2.23 -2.60 -1.20", "O 0.05 -2.27 1.18", "O 3.06 -0.45 -0.60", "O -2.30 -0.43 -0.82", "O -0.24 -2.33 -1.23", "O 2.57 -2.69 1.23", "O -2.86 2.39 1.34", "O -0.06 2.79 -1.37", "O -0.01 2.81 1.37", "O -3.04 2.49 -1.39", "O -0.78 0.37 2.23"]}, "Bader_charges_and_volumes_in_HSE06": "W +3.18 e and 8.7 Å³; the perfect host's Hf +2.78 e and 9.7 Å³; the perfect host's O -1.38 e and 11.9 Å³; the perfect host's Zr +2.74 e and 9.8 Å³", "elastic_dipole_eV": {"HSE06": [2.2, 6.6, 8.1, 1.1, 1.1, -2.3], "DD-r²SCAN": [1.5, 6.0, 7.5, 0.8, 1.0, -2.1], "r²SCAN": [1.5, 5.9, 7.7, 0.8, 1.1, -2.1]}, "relaxation_volume_Å3": {"HSE06": 4.0, "DD-r²SCAN": 3.5, "r²SCAN": 3.7}, "relaxation_volume_with_the_Fermi_level_at_the_conduction_band_Å3": {"HSE06": 0.5, "DD-r²SCAN": -0.9, "r²SCAN": -0.5}, "slopes_of_the_formation_energy": {"meV_per_%_of_biaxial_strain": {"(0 0 1)": {"HSE06": -41, "DD-r²SCAN": -30, "r²SCAN": -29}}, "meV_per_%_of_strain_under_uniaxial_stress": {"[1 0 0]": {"HSE06": 10, "DD-r²SCAN": 16, "r²SCAN": 15}}}}, {"charge": -3, "net_spin_μB": 1, "structure_in_HSE06": {"point_group_within_0.04_Å": "1", "in_words": "One W has 5 O at 1.82 to 2.06 Å and 2 O at 2.23 to 2.29 Å, and lies on a site of Hf, which in the perfect crystal has 7 neighbours at a mean 2.15 Å. A site of Hf, which in the perfect crystal has 7 neighbours at a mean 2.15 Å, is empty, with 7 O at 2.18 to 2.50 Å from its middle. The host's other largest moves are O by 0.45 Å and O by 0.43 Å. The largest moments, in μB, are 0.74 on W.", "nearest_atoms_Å": ["W 1.33 -1.34 0.00", "O 0.53 -0.01 -0.96", "O 1.75 -0.40 1.66", "O 2.28 -2.63 -1.24", "O 3.06 -0.43 -0.63", "O -0.03 -2.29 1.23", "O -2.31 -0.43 -0.80", "O 2.54 -2.73 1.24", "O -0.28 -2.40 -1.25", "O -2.87 2.38 1.32", "O -0.08 2.79 -1.37", "O -0.02 2.79 1.36", "O -3.06 2.49 -1.39", "O -0.81 0.38 2.25"]}, "Bader_charges_and_volumes_in_HSE06": "W +2.84 e and 9.9 Å³", "elastic_dipole_eV": {"HSE06": [1.3, 10.7, 12.4, 0.3, 0.3, -1.8], "DD-r²SCAN": [1.5, 10.7, 12.6, -0.1, 0.0, -1.7], "r²SCAN": [1.3, 10.2, 12.4, 0.0, 0.1, -1.6]}, "relaxation_volume_Å3": {"HSE06": 5.7, "DD-r²SCAN": 5.7, "r²SCAN": 5.8}, "relaxation_volume_with_the_Fermi_level_at_the_conduction_band_Å3": {"HSE06": 0.5, "DD-r²SCAN": -0.8, "r²SCAN": -0.5}, "slopes_of_the_formation_energy": {"meV_per_%_of_biaxial_strain": {"(0 0 1)": {"HSE06": -48, "DD-r²SCAN": -46, "r²SCAN": -41}}, "meV_per_%_of_strain_under_uniaxial_stress": {"[1 0 0]": {"HSE06": 39, "DD-r²SCAN": 40, "r²SCAN": 39}}}}], "levels": [{"transition": "(-2/-3)", "above_the_valence_band_eV": {"HSE06": 3.78, "DD-r²SCAN": 4.06, "r²SCAN": 3.13}, "growth_of_its_distance_from_the_valence_band_meV_per_GPa": {"HSE06": 11, "DD-r²SCAN": 14, "r²SCAN": 13}, "growth_of_its_distance_from_the_conduction_band_meV_per_GPa": {"HSE06": 0, "DD-r²SCAN": 0, "r²SCAN": 0}}], "agreement_of_the_methods": "Each of the defect's volumes and slopes has 3 methods. Of the 9 that aren't close to zero, they differ on the sign of 2 (the volume of the charge -2 at the conduction band and the volume of the charge -3 at the conduction band), and their range is a median 24% of the largest size. They agree on the order of the charges' volumes.", "series_in_HSE06": {"hydrostatic_pressure": {"volume_change_%": [-1.5, 0.0, 1.5], "pressure_GPa": [3.38, 0.0, -3.06], "band_gap_eV": [5.668, 5.627, 5.598], "charge_-2": {"change_in_formation_energy_meV": [59, 0, -93], "mean_distance_from_W_to_its_2_nearest_O_Å": [1.846, 1.839, 1.826], "mean_distance_from_an_empty_site_of_Hf_to_its_neighbours_Å": [2.352, 2.378, 2.405]}, "charge_-3": {"change_in_formation_energy_meV": [99, 0, -193], "mean_distance_from_W_to_its_3_nearest_O_Å": [1.938, 1.933, 1.921], "mean_distance_from_an_empty_site_of_Hf_to_its_neighbours_Å": [2.361, 2.385, 2.407]}, "(-2/-3)_above_the_valence_band_eV": [3.817, 3.778, 3.678]}, "biaxial_strain_on_(0 0 1)": {"strain_%": [-2.0, -1.0, 0.0, 1.0, 2.0], "stress_GPa": [-10.21, -4.89, 0.0, 4.36, 8.01], "volume_change_per_unit_strain": 1.42, "band_gap_eV": [5.648, 5.638, 5.627, 5.625, 5.643], "rise_of_the_valence_top_beyond_its_mean_slope_meV": [0, -1, 0, -4, -19], "charge_-2": {"change_in_formation_energy_meV": [-83, -2, 0, -73, -322], "mean_distance_from_W_to_its_2_nearest_O_Å": [1.854, 1.847, 1.839, 1.808, 1.806], "mean_distance_from_an_empty_site_of_Hf_to_its_neighbours_Å": [2.332, 2.354, 2.378, 2.406, 2.435]}, "charge_-3": {"change_in_formation_energy_meV": [-53, 10, 0, -150, -328], "mean_distance_from_W_to_its_3_nearest_O_Å": [1.946, 1.94, 1.933, 1.918, 1.916], "mean_distance_from_an_empty_site_of_Hf_to_its_neighbours_Å": [2.344, 2.363, 2.385, 2.405, 2.431]}, "(-2/-3)_above_the_valence_band_eV": [3.807, 3.789, 3.778, 3.7, 3.771]}, "uniaxial_stress_along_[1 0 0]": {"strain_%": [-1.0, 0.0, 1.0], "stress_GPa": [-3.24, 0.0, 2.98], "volume_change_per_unit_strain": 0.55, "band_gap_eV": [5.607, 5.627, 5.648], "charge_-2": {"change_in_formation_energy_meV": [-26, 0, -2], "mean_distance_from_W_to_its_2_nearest_O_Å": [1.843, 1.839, 1.833], "mean_distance_from_an_empty_site_of_Hf_to_its_neighbours_Å": [2.368, 2.378, 2.388]}, "charge_-3": {"change_in_formation_energy_meV": [-53, 0, -38], "mean_distance_from_W_to_its_3_nearest_O_Å": [1.937, 1.933, 1.919], "mean_distance_from_an_empty_site_of_Hf_to_its_neighbours_Å": [2.376, 2.385, 2.391]}, "(-2/-3)_above_the_valence_band_eV": [3.75, 3.778, 3.742]}}, "run_times": ["HSE06 relaxation and search for lower states of the perfect supercell, in the DFT code (144 atoms): 38 s on one H100.", "HSE06 relaxation and search for lower states, in the DFT code, 3 runs (143 atoms): 45 to 60 s each on one H100.", "HSE06 relaxations and searches for lower states under strain of the perfect supercell, in the DFT code, 2 runs (144 atoms): 71 to 140 s each on one H200.", "HSE06 relaxations and searches for lower states under strain of the perfect supercell, in the DFT code (144 atoms): 72 s on one H100.", "HSE06 relaxations and searches for lower states under strain, in the DFT code, 2 runs (143 atoms): 331 to 335 s each on one H100.", "DD-r²SCAN relaxation and search for lower states of the perfect supercell, in the DFT code (144 atoms): 51 s on one H100.", "DD-r²SCAN relaxation and search for lower states, in the DFT code, 2 runs (143 atoms): 54 to 64 s each on one H100.", "r²SCAN relaxation and search for lower states of the perfect supercell, in the DFT code (144 atoms): 185 s on 8 vCPUs (AMD EPYC).", "r²SCAN relaxation and search for lower states, in the DFT code, 2 runs (143 atoms): 464 to 619 s each on 8 vCPUs (Intel Xeon)."]}